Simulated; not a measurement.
{"formula": "Sr2PdSn2O8", "space_group": "C2/m", "property": "lattice thermal conductivity", "of": {"temperature_K": 300}, "method": {"name": "the phonons' Boltzmann equation with three-phonon, four-phonon and isotope scattering, and wave-like tunnelling between branches, on forces from r²SCAN", "program": "The DFT code, phono3py 4.13 and FourPhonon 1.3, with our own scripts for the force constants", "known_error": "In our test of r²SCAN near 300 K on 44 crystals that are bonded in three dimensions, it lay typically 13% above single crystals' measured values and 50% above polycrystals', and one in ten was off by a factor of 2."}, "notes": ["The conductivity is a mean over directions, for the perfect lattice as it is at 0 K, whether or not that survives to this temperature.", "The force constants were fitted to the forces in 108 randomly displaced supercells, with Born charges found by perturbation theory with r²SCAN.", "The strongest bonds set the cubic forces' share, which says little of a loosely held atom.", "The carriers' medians are weighted by the heat that each mode carries, and that of the free path needn't be the product of the other two. These medians follow whichever modes still carry the heat, so more scattering can raise them.", "Branches are counted from the lowest at each wavevector.", "The phonons' mesh has 630 wavevectors, and a listed mode's share of the heat is that of all its equivalent wavevectors together. The modes nearest Γ also stand for the longer waves that the mesh misses, so their shares, and those of the lowest frequencies, depend on the mesh.", "Tunnelling between branches is in the conductivity, and is left out of the shares of the heat and of the medians.", "The crystal is taken as perfectly ordered, and any mixing of its elements on one kind of site, as in a solid solution, would usually lower the conductivity, and greatly if their masses differ widely.", "An element's sites are numbered in the order in which the structure lists them.", "Wavevectors q are in the reciprocal axes of the conventional cell.", "The values leave out spin–orbit coupling.", "The remaining notes are on the crystal's structure and ground state.", "The gap of an oxide of Zn, Cd, In or tetravalent Sn in r²SCAN is often half the real one."], "values": {"conductivity_W_per_m_K": 10, "conductivity_by_axis_W_per_m_K": {"a": 8.0, "b": 12, "c": 12}, "principal_conductivities_W_per_m_K": [7.6, 12, 12], "isotopically_pure_conductivity_W_per_m_K": 10, "conductivity_in_100_nm_grains_W_per_m_K": 5.5, "conductivity_by_axis_within_one_100_nm_grain_W_per_m_K": {"a": 4.1, "b": 6.4, "c": 6.2}, "frequency_below_which_heat_is_carried_in_100_nm_grains_cm-1": {"50%": 74, "90%": 188}, "percent_of_heat_by_the_lowest_three_branches_in_100_nm_grains": 68, "lattice_thermal_diffusivity_mm2_per_s": 4.7, "isochoric_heat_capacity_MJ_per_m3_K": 2.22, "heat_carriers": {"median_free_path_nm": 81, "median_speed_km_per_s": 2.9, "median_lifetime_ps": 25, "percent_of_heat_capacity_that_carries_half_the_heat": 0.77}, "frequency_below_which_heat_is_carried_cm-1": {"50%": 56, "90%": 140}, "percent_of_heat_by_frequency_cm-1": {"0 to 40": 27, "40 to 60": 27, "60 to 80": 19, "80 to 100": 9, "100 to 120": 5, "120 to 140": 4, "140 to 160": 3, "160 to 180": 2, "180 to 200": 1, "over 200": 5}, "percent_of_heat_by_branch": {"1": 22, "2": 34, "3": 27, "4": 3, "5": 2, "6": 2, "7 to 39": 12}, "modes_that_carry_the_most_heat": [{"branch": 3, "at": "q = (0, 1/7, 0)", "equivalent_wavevectors": 2, "frequency_cm-1": 45, "speed_km_per_s": 5.9, "lifetime_ps": 65, "percent_of_heat": 3.2}, {"branch": 2, "at": "q = (1/5, 0, −1/9)", "equivalent_wavevectors": 2, "frequency_cm-1": 22, "speed_km_per_s": 3.1, "lifetime_ps": 240, "percent_of_heat": 2.9}, {"branch": 3, "at": "q = (1/5, 0, 0)", "equivalent_wavevectors": 2, "frequency_cm-1": 32, "speed_km_per_s": 5.2, "lifetime_ps": 90, "percent_of_heat": 2.5}, {"branch": 3, "at": "q = (1/5, 1/7, −1/9)", "equivalent_wavevectors": 4, "frequency_cm-1": 62, "speed_km_per_s": 5.5, "lifetime_ps": 36, "percent_of_heat": 2.3}, {"branch": 2, "at": "q = (0, 1/7, 0)", "equivalent_wavevectors": 2, "frequency_cm-1": 25, "speed_km_per_s": 3.2, "lifetime_ps": 150, "percent_of_heat": 2.3}, {"branch": 3, "at": "q = (0, 0, 1/9)", "equivalent_wavevectors": 2, "frequency_cm-1": 41, "speed_km_per_s": 5.5, "lifetime_ps": 58, "percent_of_heat": 2.3}, {"branch": 3, "at": "q = (1/5, 1/7, 0)", "equivalent_wavevectors": 4, "frequency_cm-1": 51, "speed_km_per_s": 5.5, "lifetime_ps": 32, "percent_of_heat": 2.1}, {"branch": 2, "at": "q = (1/5, 1/7, 0)", "equivalent_wavevectors": 4, "frequency_cm-1": 30, "speed_km_per_s": 3.1, "lifetime_ps": 93, "percent_of_heat": 2.0}], "heat_capacity_weighted_anharmonic_linewidth_percent_of_frequency": 1.1, "cubic_forces_at_classical_thermal_displacements_percent_of_harmonic": 15, "four_phonon_percent_of_heat_carrying_phonons_scattering": 3, "tunnelling_percent_of_conductivity": 2}, "structure": {"cell": {"a": 11.816, "b": 6.421, "c": 5.283, "beta": 109.82}, "sites": [["Sr", "4i", 0.2807, 0, 0.8412], ["Pd", "2a", 0, 0, 0], ["Sn", "4h", 0, 0.2597, 0.5], ["O", "4i", 0.0944, 0, 0.3967], ["O", "4i", 0.3891, 0, 0.5224], ["O", "8j", 0.1002, 0.2134, 0.8951]], "relaxed_in": "r²SCAN", "starting_structure": "a guess, made by putting other elements into another crystal's structure, and relaxing or resizing it with learned potentials"}, "ground_state": {"method": "r²SCAN", "program": "dft", "energy_above_hull_meV_per_atom": 0, "magnetic_order": "none"}, "notes_on_the_results": {"notes": ["The direction of the lowest principal value lies 2° from the normal to b and c.", "The conductivity would be 3% higher without four-phonon scattering, and 1% lower in the relaxation-time approximation.", "Our own correction for the longest sound waves, which phono3py's mesh samples poorly, gives 15% of the conductivity.", "The grains' walls are taken to scatter every phonon. The conductivity in grains includes 0.20 W/(m K) of tunnelling, which was calculated again with the walls' scattering added to the modes' widths. The values by axis within one grain include tunnelling.", "By the fitted force constants, the lowest optical mode at Γ is 111 cm⁻¹, with 53% of its kinetic energy on Sn and 38% on Sr; and the lowest mode of the waves that double the cell, at q = (1/2, 1/2, 1/2), is 57 cm⁻¹, with 44% of its kinetic energy on Sr, 21% on O (11% on O2), 21% on Sn and 14% on Pd. A mode can be low because its atoms are heavy, so these shares needn't show which atom is held most loosely.", "A separate calculation of its harmonic spectrum, by frozen waves, found no imaginary mode at its own wavevectors."]}, "run_times": {"this_property": ["Drawing of randomly displaced supercells: 2 s on 4 vCPUs (AMD EPYC).", "r²SCAN single point, 66 runs: from 13 s (39 atoms, 4 k-points) to 51 s (65 atoms, 4 k-points) on 4 vCPUs (AMD EPYC), summing to 29 min.", "r²SCAN single point, 46 runs: from 8 s (52 atoms, 2×2×2 k-mesh) to 20 s (65 atoms, 12 k-points) on 16 vCPUs (AMD EPYC), summing to 9.8 min.", "r²SCAN DFPT permittivity and Born charges with their ground state (13 atoms, 105 k-points, further k-points of its own for the field's response): 19 s on 16 vCPUs (AMD EPYC).", "phono3py and FourPhonon, phonon Boltzmann transport with three-phonon scattering and randomly sampled four-phonon processes, after a fit of force constants to given forces (13 atoms, 630 three-phonon q-points): 7.1 min on 16 vCPUs (AMD EPYC).", "Together these used 6.5 vCPU-hours."]}}